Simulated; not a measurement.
{"formula": "Nb12PtAu3", "space_group": "Pmmm", "property": "orbital make-up of the electronic states", "method": {"name": "r²SCAN, with Löwdin's projections of the states", "program": "our DFT code", "known_error": "In our tests on 61 crystals, our DFT code and VASP agreed within 0.05 eV on a centre and 1 point on a share nine times in ten, but another choice of orbitals often changes a share by 10 to 60% of itself, and typically moves a centre by 0.1 eV, or by 0.3 for an early metal's d and 0.7 for a metal's p."}, "notes": ["Our DFT code projects the states on free atoms' orbitals, made orthogonal by Löwdin's method, and our own script averages over energy, so counts and shares are approximate.", "A shell's centre is the mean energy of the middle 80% of its filled states, over all its element's atoms, and its marks are the means around their 10% and 90% points. Its count includes its share of the bonds, so a formally empty shell has one too.", "Energies are from the Fermi level, and states are counted down to −12 eV, or −17 for Nb 4d. A shell may have gaps between its marks, so its centre is a mean and needn't be a level. Weight in a distant band can pull a mark far out, and the centre too.", "Densities of states are of both spins, and are converged to about 5%, except beside narrow peaks and in dips. Those at the Fermi level are averaged over about 0.1 eV, so beside a steep edge they take in its tail.", "The rest of the states lies in shells that aren't named, such as most elements' outer s, or in no orbital, as between the atoms. Most metals' empty p shells aren't projected on, so their neighbours' counts and shares take in part of that weight.", "These states are calculated without spin–orbit coupling, which would split Au 5d and Pt 5d."], "values": {"filled_shells": {"Nb 4d": {"electrons_per_atom": 4.3, "centre_eV": -2.14, "lower_mark_eV": -5.3, "upper_mark_eV": -0.4}, "Pt 5d": {"electrons_per_atom": 8.7, "centre_eV": -4.4, "lower_mark_eV": -4.9, "upper_mark_eV": -2.2}, "Au 5d": {"electrons_per_atom": 9.4, "centre_eV": -5.73, "lower_mark_eV": -6.1, "upper_mark_eV": -4.0}}, "states_at_the_fermi_level_per_eV_per_atom": 1.46, "mean_states_per_eV_per_atom_in_ranges_from_the_fermi_level": {"−1.5 to 0 eV": 0.87, "−0.3 to 0 eV": 0.95, "0 to 0.3 eV": 1.37, "0 to 1.5 eV": 0.8}, "shares_at_the_fermi_level_percent": {"Nb 4d": 86, "Au 5d": 4, "Pt 5d": 2, "the rest": 8}, "states_at_the_fermi_level_per_eV_per_atom_of_its_element": {"Nb 4d": 1.68, "Pt 5d": 0.52, "Au 5d": 0.33}}, "structure": {"cell": {"a": 5.202, "b": 5.205, "c": 10.423}, "sites": [["Nb", "2i", 0.2536, 0, 0], ["Nb", "2j", 0.2503, 0, 0.5], ["Nb", "2r", 0, 0.5, 0.1215], ["Nb", "2r", 0, 0.5, 0.3735], ["Nb", "4v", 0.5, 0.2527, 0.248], ["Pt", "1f", 0.5, 0.5, 0], ["Au", "1h", 0.5, 0.5, 0.5], ["Au", "2q", 0, 0, 0.2492]], "relaxed_in": "r²SCAN", "starting_structure": "a guess, made by putting other elements into another crystal's structure, and relaxing or resizing it with learned potentials"}, "ground_state": {"method": "r²SCAN", "program": "our DFT code", "energy_above_hull_meV_per_atom": 9, "magnetic_order": "none"}, "notes_on_the_results": {"notes": ["Within 1.5 eV of the Fermi level the density of states, per eV and atom and averaged over about 0.1 eV, is highest (1.49) at +0.05 eV. It stays above half of that from −0.18 to +0.78 eV. Within 1.5 eV of the Fermi level it is lowest (0.37) at +1.10 eV."]}, "run_times": {"this_property": ["Our DFT code, r²SCAN single point with density of states (16 atoms, 196 k-points, 1,183-point k-mesh for the density of states): 52 s on 16 vCPUs (AMD EPYC)."]}}